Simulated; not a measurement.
{"film": "amorphous In–Zn oxide (In:Zn = 5:1)", "defect": "one H in an oxygen vacancy", "series": "Single H atoms in oxygen vacancies in amorphous In–Zn oxide (In:Zn = 5:1), from site to site", "method": "Plane-wave PAW DFT in our DFT code, at the one k-point (¼, ¼, ¼) and at the film's own fixed lattice. r²SCAN found the structures, with the middle of a smooth cutoff at 330 eV in the searches and then at 540 eV. HSE06, DD-PBE0 and HISS are single points at those structures, at 510 eV. DD-PBE0 has 1/ε∞ = 0.244 of exact exchange, by the film's calculated ε∞, and HISS is a double range-separated hybrid. An even number of electrons was relaxed without spin, and then tested for a lower magnetic state in r²SCAN, but in the hybrids only at saddles with a narrow gap. \"HSE06, relaxed\" is no single point, but has each structure converged again in HSE06. At each charge DFT relaxed starting structures about the site, and for a full shell that stayed there a learned potential proposed more. The lowest form at the site was taken, which needn't be the lowest in the cell. Where hops were searched, it then settled, step by step, into any lower minimum that it reaches with its electrons kept, either over less than 0.2 eV or, if that minimum is no hop away, by a way no higher than its lowest hop. Values are for the settled form unless they say otherwise. Only forms with the H on metal were searched, and a hydroxyl beside trapped electrons may lie lower. Further electrons count as the defect's if a metal within 4.2 Å of the H has a good share of them, so their trap may be a new bond beside it. Some starts at −1 moved metals or an O by 1 to 3 Å to make room for one, and how fast such a form arises is unknown. The learned potential followed up only the first round of those starts, and only where that gave a new or lower form. A hop moves an O or H by over 1.5 Å to another site, or changes what an H is bonded to. It keeps any trapped electrons at every minimum and saddle on its way, and in r²SCAN has a barrier back of at least 0.15 eV. Its barrier is r²SCAN's highest saddle over the start, with no zero-point energy or correction for images. Where it has several, those within 0.1 eV of that one were tested too, and some lower ones, as where its prefactor is large. Its rate adds the waiting time over any of them that lengthens the wait by a quarter or more in some method. An untested one may still be the slowest. A rate is along that one way, and counts no time in any minimum but the start. A hop's end may fall further. A single hop may be undone, so these aren't the activation energies of diffusion. Climbing-image nudged elastic bands (NEBs) ran towards the likeliest neighbouring minima. A saddle was sought at each hump, and any that converged was relaxed down both sides, until saddles, or NEBs with no hump, joined the two ends, or a few rounds had run. The lowest hops found are given, with each sort of end in turn. Rates are from harmonic transition-state theory with quantum modes and no thermal expansion, times Skodje and Truhlar's tunnelling factor for a parabolic barrier. A prefactor is one saddle's rate divided by exp(−barrier/kT), so it includes the zero-point energy, which the barrier leaves out. Every method's rate has r²SCAN's prefactor, in which any other mode within 15 cm⁻¹ of zero counts as 15. The modes are the whole cell's, at the lower cutoff. Structures and charges are r²SCAN's. In, Ga and Zn count as bonded to O within 2.65, 2.35 and 2.5 Å, and to H within 2.45, 2.2 and 2.25. A bond to O is broken or made if it passes that by 0.15 Å on both sides. Coordinates are in Å from the O, the vacant site, the H or the middle of two H.", "film's_making": "The film is modelled by 7 cubic, periodic and stoichiometric cells of 174 atoms, with no surface and no hydrogen of their own. A learned potential cooled each from a melt, at 30 K/ps from 1,900 to 700 K, at no pressure. Most compositions were cooled more slowly, but those like this one then tend to crystallise. 1 more of this film's cells was dropped for beginning to crystallise. r²SCAN relaxed the cells to zero pressure, though a cube keeps a shear stress of about 1 GPa, and aged them: it put a vacancy (neutral, and +2) or a proton at each O, or a hydride beside each metal atom, relaxed, undid that and relaxed again, and kept any form that was over 0.04 eV lower with no O–O or metal–metal bond. A wider search can still find lower ones. A sputtered or ALD film isn't made so, and its structure may differ.", "known_errors": "At 34 sites r²SCAN's search was repeated with twice the effort and another seed. Of their 50 lowest barriers, 37 stayed within 0.05 eV. The rest moved by a median of 24%, and three several-fold, mostly as the defect began in another form. At the full cutoff and with opposite finite differences, 12 hops' r²SCAN prefactors moved by 0.08 of a decade (root mean square; 20%), but the harmonic approximation itself wasn't tested. Converged again in cells eight times as large, in r²SCAN at the lower cutoff, 61 barriers moved by 0.10 eV (root mean square; 12% of their mean), and most where the defect rearranges the film widely. Nine more had saddles whose filled level lay over r²SCAN's conduction edge or within 0.3 eV of it, and at least four of those ionised. Even with their electrons kept at the defect, the nine fell by 25% on average (17% in HSE06 at those structures), and two by over 75%. At the same structures, 31 r²SCAN barriers differed in VASP by 0.05 eV (root mean square; 6%). Against the RPA at the same structures, 36 barriers of defects with H were on average 12% lower in r²SCAN, and 7 to 8% in HSE06 and DD-PBE0, while HISS's scattered by 12%. For 24 of bare vacancies, the root mean square difference was 5% in HSE06 and DD-PBE0, 10% in r²SCAN and 14% in HISS.", "lab_check": "We found no measured barrier or rate that is known to be this defect's, so these values are unchecked. Models of films' anneals and transistors' drift that were built on like calculations have missed their tests against measurements.", "cell": {"atoms": "In60 Zn12 O102", "side_Å": 13.24, "film's_density_g/cm³": 6.63}, "site": "cell 3, site 108 (In3), an O that was chosen at random, apart from its cell's others", "charges": [{"charge": "+1", "start": {"vacant_O_site_in_the_perfect_film": {"its_metals_(and_how_many_O_each_has)": "In at 2.03 Å (5 O), In at 2.06 Å (6 O), In at 2.08 Å (6 O)", "Bader_charge_e": -1.28, "electron's_potential_energy_over_the_mean_at_O_eV": 0.02}, "hydrogen_is": "H on metal", "hydrogen": [{"nearest_O_Å": 2.739, "its_metals": "In at 1.95 Å (5 O), In at 1.98 Å (5 O), In at 2.18 Å (5 O)", "Bader_charge_e": -0.48}]}, "search": "36 relaxations at neighbouring places, 31 NEBs and 35 saddles", "hops": [{"hop": "from H on metal to a hydroxyl", "saddles_on_the_way": 1, "H_moves_Å": [3.05], "film's_change": {"furthest_move": "In by 0.95 Å", "move_over_0.5_Å": "4 In and 4 O", "bonds_broken": "8 In–O and 1 Zn–O", "bonds_made": "5 In–O"}, "saddle": {"its_unstable_mode_moves_most": "H", "hydrogen": [{"nearest_O_Å": 1.561, "its_metals": "In at 1.89 Å (4 O), In at 2.25 Å (5 O)", "Bader_charge_e": -0.15}], "atoms_within_3.5_Å_of_the_moving_H_xyz": "H 0.00 0.00 0.00; O -0.94 -1.25 -0.05; In -0.54 1.77 -0.40; In 1.52 -0.11 1.66; O -0.61 -0.49 2.58; O 1.39 -2.15 0.95; O -1.36 0.67 -2.28; In 2.40 0.34 -1.51; In -2.39 -1.08 -1.47; In 0.41 -2.83 -1.04; O 1.88 -1.63 -1.91; O -0.93 2.55 1.59; In -0.99 -2.54 1.63; O 3.35 0.16 0.49; O 2.01 2.39 -1.46", "imaginary_wavenumber_cm⁻¹": 1092}, "end": {"hydrogen_is": "a hydroxyl", "hydrogen": [{"nearest_O_Å": 1.001, "next_O_Å": 1.62, "between_those_O_Å": 2.57, "nearest_O's_metals": "In at 2.07 Å (5 O), In at 2.13 Å (5 O)", "Bader_charge_e": 0.63}], "trapped_electrons": {"of_the_highest_filled_level": "In with 4 O has 21% (and gains 0.75 e), In with 5 O has 8% (and gains 0.24 e), In with 5 O has 5% (and gains 0.21 e)", "closest_of_those_metals": "In–In at 3.13 Å, against 3.47 in the perfect film"}}, "end_over_the_start_eV": {"r²SCAN": -0.62, "HSE06": -0.85, "DD-PBE0": -0.84, "HISS": -0.88, "HSE06, relaxed": -0.85}, "barrier_eV": {"r²SCAN": 0.99, "HSE06": 0.94, "DD-PBE0": 0.94, "HISS": 1.05}, "barrier's_range_across_methods": {"eV": 0.11, "percent_of_their_mean": 11}, "zero-point_change_eV": -0.03, "rates": {"100 °C": {"prefactor_THz": 79.0, "log10_of_the_rate_per_second": {"r²SCAN": 0.6, "HSE06": 1.2, "DD-PBE0": 1.2, "HISS": -0.2}, "range_in_decades": 1.5, "H's_rate_over_D's": 2.7}, "250 °C": {"prefactor_THz": 42.0, "log10_of_the_rate_per_second": {"r²SCAN": 4.1, "HSE06": 4.6, "DD-PBE0": 4.6, "HISS": 3.5}, "range_in_decades": 1.1, "H's_rate_over_D's": 1.9}, "400 °C": {"prefactor_THz": 34.0, "log10_of_the_rate_per_second": {"r²SCAN": 6.1, "HSE06": 6.5, "DD-PBE0": 6.5, "HISS": 5.7}, "range_in_decades": 0.8, "H's_rate_over_D's": 1.7}}, "notes": ["At the saddle, relaxing in HSE06 led to another structure, with a move of 0.6 Å, so that has no value."]}, {"hop": "from H on metal to a hydroxyl", "saddles_on_the_way": 1, "H_moves_Å": [2.25], "film's_change": {"furthest_move": "O by 0.49 Å", "bonds_broken": "1 In–O"}, "saddle": {"its_unstable_mode_moves_most": "H", "hydrogen": [{"nearest_O_Å": 1.51, "its_metals": "In at 1.97 Å (4 O), In at 2.12 Å (5 O)", "Bader_charge_e": -0.13}], "atoms_within_3.5_Å_of_the_moving_H_xyz": "H 0.00 0.00 0.00; O 1.03 0.71 -0.85; In -1.88 -0.45 0.37; In 1.30 -1.44 -0.86; O -1.52 1.67 -1.25; In -0.14 0.97 -2.64; In 0.46 -1.83 2.34; O 2.30 -1.60 1.17; O -1.95 0.47 2.34; O 0.95 0.19 2.96; O 0.31 -1.04 -2.99; In 1.97 2.56 -0.14; In -0.36 1.94 2.57; O -2.61 -1.11 -1.70", "imaginary_wavenumber_cm⁻¹": 1168}, "end": {"hydrogen_is": "a hydroxyl", "hydrogen": [{"nearest_O_Å": 0.979, "next_O_Å": 1.81, "between_those_O_Å": 2.57, "nearest_O's_metals": "In at 2.23 Å (6 O), In at 2.27 Å (5 O), In at 2.30 Å (5 O)", "Bader_charge_e": 0.57}], "trapped_electrons": {"of_the_highest_filled_level": "In with 4 O has 14% (and gains 0.52 e), In with 5 O has 12% (and gains 0.42 e), In with 5 O has 6% (and gains 0.23 e)", "closest_of_those_metals": "In–In at 3.09 Å, against 3.24 in the perfect film"}}, "end_over_the_start_eV": {"r²SCAN": -0.28, "HSE06": -0.41, "DD-PBE0": -0.4, "HISS": -0.23, "HSE06, relaxed": -0.42}, "barrier_eV": {"r²SCAN": 1.05, "HSE06": 1.04, "DD-PBE0": 1.04, "HISS": 1.23, "HSE06, relaxed": 1.03}, "barrier's_range_across_methods": {"eV": 0.2, "percent_of_their_mean": 18}, "zero-point_change_eV": -0.06, "rates": {"100 °C": {"prefactor_THz": 470.0, "log10_of_the_rate_per_second": {"r²SCAN": 0.5, "HSE06": 0.7, "DD-PBE0": 0.6, "HISS": -1.9, "HSE06, relaxed": 0.8}, "range_in_decades": 2.7, "H's_rate_over_D's": 3.1}, "250 °C": {"prefactor_THz": 210.0, "log10_of_the_rate_per_second": {"r²SCAN": 4.2, "HSE06": 4.3, "DD-PBE0": 4.3, "HISS": 2.5, "HSE06, relaxed": 4.4}, "range_in_decades": 1.9, "H's_rate_over_D's": 2.0}, "400 °C": {"prefactor_THz": 150.0, "log10_of_the_rate_per_second": {"r²SCAN": 6.3, "HSE06": 6.4, "DD-PBE0": 6.4, "HISS": 5.0, "HSE06, relaxed": 6.5}, "range_in_decades": 1.5, "H's_rate_over_D's": 1.7}}}, {"hop": "from H on metal to a hydroxyl", "saddles_on_the_way": 2, "H_moves_Å": [3.56], "film's_change": {"furthest_move": "O by 0.77 Å", "move_over_0.5_Å": "1 O", "bonds_broken": "2 In–O"}, "saddle": {"its_unstable_mode_moves_most": "H", "hydrogen": [{"nearest_O_Å": 1.474, "its_metals": "In at 1.98 Å (4 O), In at 2.25 Å (5 O), In at 2.39 Å (5 O)", "Bader_charge_e": -0.12}], "atoms_within_3.5_Å_of_the_moving_H_xyz": "H 0.00 0.00 0.00; O 0.49 -0.86 -1.09; In -1.55 1.15 0.44; In 1.99 0.57 -0.87; In 0.94 0.01 2.19; O 0.65 -2.02 1.38; O -2.04 0.68 -1.74; O -2.63 -0.84 0.83; In -0.17 -2.83 -0.65; O 2.92 0.21 1.10; In -0.71 -0.41 -3.02; O -1.11 -0.41 3.13; O 1.94 2.60 -1.23; O 0.97 0.83 -3.25; O -1.66 -2.17 -2.19; O -1.39 2.27 2.27", "imaginary_wavenumber_cm⁻¹": 1226}, "end": {"hydrogen_is": "a hydroxyl", "hydrogen": [{"nearest_O_Å": 0.997, "next_O_Å": 1.76, "between_those_O_Å": 2.68, "nearest_O's_metals": "In at 2.16 Å (6 O), In at 2.23 Å (5 O), In at 2.36 Å (5 O)", "Bader_charge_e": 0.61}], "trapped_electrons": {"of_the_highest_filled_level": "In with 5 O has 16% (and gains 0.57 e), In with 5 O has 13% (and gains 0.45 e)", "closest_of_those_metals": "In–In at 3.13 Å, against 3.86 in the perfect film"}}, "end_over_the_start_eV": {"r²SCAN": -0.56, "HSE06": -0.67, "DD-PBE0": -0.67, "HISS": -0.48, "HSE06, relaxed": -0.68}, "barrier_eV": {"r²SCAN": 1.3, "HSE06": 1.37, "DD-PBE0": 1.37, "HISS": 1.64, "HSE06, relaxed": 1.34}, "barrier's_range_across_methods": {"eV": 0.34, "percent_of_their_mean": 24}, "zero-point_change_eV": -0.07, "rates": {"100 °C": {"prefactor_THz": 330.0, "log10_of_the_rate_per_second": {"r²SCAN": -3.1, "HSE06": -4.0, "DD-PBE0": -4.0, "HISS": -7.6, "HSE06, relaxed": -3.6}, "range_in_decades": 4.6, "H's_rate_over_D's": 3.3}, "250 °C": {"prefactor_THz": 120.0, "log10_of_the_rate_per_second": {"r²SCAN": 1.5, "HSE06": 0.9, "DD-PBE0": 0.9, "HISS": -1.7, "HSE06, relaxed": 1.2}, "range_in_decades": 3.3, "H's_rate_over_D's": 2.0}, "400 °C": {"prefactor_THz": 87.0, "log10_of_the_rate_per_second": {"r²SCAN": 4.2, "HSE06": 3.7, "DD-PBE0": 3.7, "HISS": 1.7, "HSE06, relaxed": 3.9}, "range_in_decades": 2.5, "H's_rate_over_D's": 1.7}}}]}], "note_on_the_runs": "A run of rough relaxations has up to four, with the time of all and the steps of the longest.", "run_times": ["rough r²SCAN relaxations of a search, in our DFT code, 9 runs (174 atoms): 248 to 506 s each on 8 vCPUs (AMD EPYC, Intel Xeon).", "rough r²SCAN bands, with their saddles and descents, in our DFT code, 15 runs (174 atoms): 389 to 3,865 s each on 8 vCPUs (AMD EPYC, Intel Xeon).", "rough r²SCAN bands, with their saddles and descents, in our DFT code, 16 runs (174 atoms): 613 to 4,644 s each on 4 vCPUs (AMD EPYC, Intel Xeon).", "r²SCAN saddle search and single point, in our DFT code, 3 runs (174 atoms): 215 to 263 s each on 8 vCPUs (AMD EPYC).", "single points in HSE06, DD-PBE0, HISS, with the search for lower states, in our DFT code, 6 runs (174 atoms): 44 to 54 s each on one H100.", "HSE06 saddle search and single point, in our DFT code, 3 runs (174 atoms): 36 to 51 s each on one H100.", "r²SCAN relaxation and single point, in our DFT code, 3 runs (174 atoms): 164 to 351 s each on 8 vCPUs (AMD EPYC, Intel Xeon).", "HSE06 relaxation and single point, in our DFT code, 3 runs (174 atoms): 25 to 51 s each on one H100.", "the whole cell's rough r²SCAN force constants, by finite differences, in our DFT code, 4 runs (174 atoms): 220 to 239 s each on one H100."]}